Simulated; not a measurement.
{"series": "Core-level shifts of Hf in α-Al₂O₃", "what_changes": "its site, its partner and the charge", "about": "These values are gathered from the members' own records, and the series may have further members that aren't given here. A pair of members is compared in the methods that have both. The methods disagree on it if two put it in opposite orders, each by more than any stated margin, and it's otherwise too close to tell if one is within that margin. Signs are counted likewise. A percentage is null where the mean size is within the margin. Agreement between methods doesn't show that they're right.", "quantities": [{"quantity": "its Hf 4f shift, against the line of Hf_Al(+1) in the same crystal, in eV", "methods_and_checks": ["Each is a ΔSCF shift in VASP, with a whole core hole, on r²SCAN's structure in a cell of 190 sites, and is positive for a higher binding energy. A small v is a vacancy. This method missed its lab check: r²SCAN's shifts of hosts' atoms were a mean 56% off those measured for the same bonds at surfaces, at interfaces and in films, mostly too large at charged defects and too small at neutral ones, and its shifts of guests were 89% off. That of Si–H in silicon had the wrong sign, and no metal's line was checked. In our tests on a few gas molecules, this PAW file for Hf, with its frozen core, made Hf 4f shifts from the HfO₂ molecule's line about 0.3 eV (19%) larger than all-electron ΔSCF's in PySCF."], "members": [{"member": "C_Al–Hf_Al(+2)", "note": "The Hf has 6 O at 2.02 to 2.06 Å.", "r²SCAN": -0.44, "HSE06": -0.44, "PBEsol": -0.42}, {"member": "C_O–Hf_Al(+1)", "note": "The Hf has 5 O at 1.97 to 2.20 Å and 1 C at 2.17 Å.", "r²SCAN": -0.9, "HSE06": -0.86, "PBEsol": -0.85}, {"member": "C_O–Hf_Al(-1)", "note": "The Hf has 1 C at 1.97 Å and 5 O at 1.99 to 2.18 Å.", "r²SCAN": -2.98, "HSE06": -2.99, "PBEsol": -2.8}, {"member": "Ca_Al–Hf_Al(-2)", "note": "The Hf has 6 O at 2.03 to 2.20 Å and 1 Al at 2.57 Å.", "r²SCAN": -3.83, "HSE06": -3.87, "PBEsol": -3.51}, {"member": "Ca_Al–Hf_Al(0)", "note": "The Hf has 6 O at 2.01 to 2.06 Å.", "r²SCAN": -0.69, "HSE06": -0.68, "PBEsol": -0.68}, {"member": "F_O–Hf_Al(-2)", "note": "The Hf has 5 O at 2.08 to 2.46 Å, 1 F at 2.18 Å and 1 Al at 2.60 Å.", "r²SCAN": -4.17, "HSE06": -4.24, "PBEsol": -3.78}, {"member": "F_O–Hf_Al(0)", "note": "The Hf has 5 O at 2.05 to 2.13 Å, 1 F at 2.17 Å and 1 Al at 2.62 Å.", "r²SCAN": -2.55, "HSE06": -2.6, "PBEsol": -2.26}, {"member": "Ga_Al–Hf_Al(+1)", "note": "The Hf has 6 O at 1.98 to 2.11 Å.", "r²SCAN": -0.04, "HSE06": -0.04, "PBEsol": -0.05}, {"member": "Ga_Al–Hf_Al(-1)", "note": "The Hf has 6 O at 2.03 to 2.17 Å and 1 Ga at 2.52 Å.", "r²SCAN": -2.95, "HSE06": -3.03, "PBEsol": -2.69}, {"member": "Ge_Al–Hf_Al(-2)", "note": "The Hf has 6 O at 1.98 to 2.21 Å. With the hole the far atoms feel only part of the charge that they do of a hole in the perfect crystal (67% in r²SCAN, 65% in HSE06 and 66% in PBEsol). So some charge may have fallen towards that hole, or another final state may lie close by, and this shift is less sure.", "r²SCAN": -2.87, "HSE06": -2.87, "PBEsol": -2.72}, {"member": "Ge_Al–Hf_Al(0)", "note": "The Hf has 6 O at 2.04 to 2.12 Å and 1 Ge at 2.56 Å.", "r²SCAN": -1.72, "HSE06": -1.75, "PBEsol": -1.58}, {"member": "Hf_Al(-1)", "note": "The Hf has 6 O at 2.03 to 2.22 Å.", "r²SCAN": -2.91, "HSE06": -2.96, "PBEsol": -2.62}, {"member": "Hf_Al–H_i(-2)", "note": "The Hf has 1 H at 1.83 Å, 6 O at 2.05 to 2.26 Å and 1 Al at 2.56 Å.", "r²SCAN": -4.22, "HSE06": -4.29, "PBEsol": -3.93}, {"member": "Hf_Al–H_i(0)", "note": "The Hf has 1 H at 1.73 Å and 6 O at 2.01 to 2.18 Å.", "r²SCAN": -1.58, "HSE06": -1.62, "PBEsol": -1.51}, {"member": "Hf_Al–Hf_Al(-2), its first Hf", "note": "The Hf has 6 O at 2.02 to 2.29 Å. With the hole the far atoms feel only part of the charge that they do of a hole in the perfect crystal (64% in r²SCAN, 65% in HSE06 and 67% in PBEsol). So some charge may have fallen towards that hole, or another final state may lie close by, and this shift is less sure.", "r²SCAN": -4.94, "HSE06": -5.04, "PBEsol": -4.54}, {"member": "Hf_Al–Hf_Al(-2), its second Hf", "note": "The Hf has 6 O at 2.02 to 2.27 Å. With the hole the far atoms feel only part of the charge that they do of a hole in the perfect crystal (60% in r²SCAN, 59% in HSE06 and 62% in PBEsol). So some charge may have fallen towards that hole, or another final state may lie close by, and this shift is less sure.", "r²SCAN": -4.64, "HSE06": -4.71, "PBEsol": -4.3}, {"member": "Hf_Al–La_Al(+1)", "note": "The Hf has 6 O at 2.01 to 2.07 Å.", "r²SCAN": -0.33, "HSE06": -0.33, "PBEsol": -0.33}, {"member": "Hf_Al–Mg_Al(0)", "note": "The Hf has 6 O at 1.95 to 2.15 Å.", "r²SCAN": -0.52, "HSE06": -0.52, "PBEsol": -0.51}, {"member": "Hf_Al–N_O(0)", "note": "The Hf has 5 O at 1.98 to 2.15 Å and 1 N at 2.01 Å.", "r²SCAN": -1.26, "HSE06": -1.26, "PBEsol": -1.19}, {"member": "Hf_Al–O_i(+1)", "note": "The Hf has 7 O at 1.99 to 2.25 Å.", "r²SCAN": -0.15, "HSE06": -0.14, "PBEsol": -0.16}, {"member": "Hf_Al–O_i(-1)", "note": "The Hf has 7 O at 1.98 to 2.23 Å.", "r²SCAN": -1.71, "HSE06": -1.71, "PBEsol": -1.66}, {"member": "Hf_Al–Si_Al(-2)", "note": "The Hf has 6 O at 1.98 to 2.24 Å. With the hole the far atoms feel only part of the charge that they do of a hole in the perfect crystal (72% in r²SCAN, 73% in HSE06 and 72% in PBEsol). So some charge may have fallen towards that hole, or another final state may lie close by, and this shift is less sure.", "r²SCAN": -3.01, "HSE06": -3.0, "PBEsol": -2.83}, {"member": "Hf_Al–Si_Al(0)", "note": "The Hf has 6 O at 2.02 to 2.17 Å and 1 Si at 2.52 Å.", "r²SCAN": -2.29, "HSE06": -2.31, "PBEsol": -2.11}, {"member": "Hf_Al–Y_Al(+1)", "note": "The Hf has 6 O at 1.99 to 2.09 Å.", "r²SCAN": -0.2, "HSE06": -0.19, "PBEsol": -0.19}, {"member": "Hf_Al–Y_Al(-1)", "note": "The Hf has 6 O at 1.96 to 2.29 Å.", "r²SCAN": -3.26, "HSE06": -3.32, "PBEsol": -2.97}, {"member": "Hf_Al–Zn_Al(0)", "note": "The Hf has 6 O at 2.02 to 2.05 Å.", "r²SCAN": -0.74, "HSE06": -0.73, "PBEsol": -0.73}, {"member": "Hf_Al–Zr_Al(-2)", "note": "The Hf has 6 O at 2.08 to 2.24 Å and 1 Zr at 2.52 Å.", "r²SCAN": -5.6, "HSE06": -5.69, "PBEsol": -5.15}, {"member": "Hf_Al–Zr_Al(0)", "note": "The Hf has 6 O at 2.06 to 2.15 Å and 1 Zr at 2.60 Å. With the hole the far atoms feel only part of the charge that they do of a hole in the perfect crystal (72% in r²SCAN, 70% in HSE06 and 73% in PBEsol). So some charge may have fallen towards that hole, or another final state may lie close by, and this shift is less sure.", "r²SCAN": -2.85, "HSE06": -2.93, "PBEsol": -2.59}, {"member": "Hf_Al–v_Al(-2)", "note": "The Hf has 6 O at 1.89 to 2.24 Å.", "r²SCAN": -1.17, "HSE06": -1.15, "PBEsol": -1.15}, {"member": "Hf_Al–v_O(+1)", "note": "The Hf has 5 O at 1.99 to 2.27 Å.", "r²SCAN": -0.25, "HSE06": -0.22, "PBEsol": -0.15}, {"member": "Hf_Al–v_O(-3)", "note": "The Hf has 5 O at 2.10 to 2.35 Å and 3 Al at 2.51 to 2.56 Å.", "r²SCAN": -6.24, "HSE06": -6.3, "PBEsol": -5.69}], "agreement": {"margin": 0.1, "all methods": {"on_each_member's_sign": {"agree": 30, "disagree": 0, "too_close_to_tell": 1}, "on_each_pair's_order": {"agree": 437, "disagree": 0, "too_close_to_tell": 28}}, "HSE06 against r²SCAN": {"on_each_member's_sign": {"agree": 30, "disagree": 0, "too_close_to_tell": 1}, "on_each_pair's_order": {"agree": 441, "disagree": 0, "too_close_to_tell": 24}, "mean_difference": -0.0252, "mean_absolute_difference_as_percent_of_the_mean_size": 1.5, "mean_absolute_difference_in_changes_between_members_as_percent_of_their_mean_size": 2.2}, "PBEsol against r²SCAN": {"on_each_member's_sign": {"agree": 30, "disagree": 0, "too_close_to_tell": 1}, "on_each_pair's_order": {"agree": 441, "disagree": 0, "too_close_to_tell": 24}, "mean_difference": 0.173, "mean_absolute_difference_as_percent_of_the_mean_size": 7.6, "mean_absolute_difference_in_changes_between_members_as_percent_of_their_mean_size": 9.0}}}]}